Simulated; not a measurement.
{"formula": "LuGeTe3", "space_group": "P-31m", "property": "effective masses", "method": {"name": "r²SCAN+rVV10 without spin–orbit coupling or phonons, as the bare bands' conductivity masses, averaged over each edge's carriers at 300 K", "program": "The DFT code and BoltzTraP2 26.3.1", "known_error": "In our tests against HSE06 with spin–orbit coupling, r²SCAN's mean masses were 8% off for the electrons of 12 semiconductors and 13% off for the holes of nine, which were mostly too light."}, "notes": ["A carrier's mass is the harmonic mean over directions.", "The distance to the next band is the least at one k-point, among the states within 0.1 eV of the edge.", "Spin–orbit coupling on its heavy atoms can change the masses markedly.", "Spin–orbit coupling splits a degenerate valence top, and can make the holes' density-of-states mass lighter.", "Coordinates of k are in the reciprocal axes of the conventional cell.", "The remaining notes are on the crystal's structure and ground state.", "Without spin–orbit coupling, a narrow gap in r²SCAN+rVV10 of a compound of Sb, Te, Hg or Tl can be too wide as well as too narrow.", "With spin–orbit coupling a gap in r²SCAN+rVV10 is usually too narrow, so it needn't be nearer the real one than the gap without."], "structure": {"cell": {"a": 7.215, "c": 7.241}, "sites": [["Lu", "2c", "1/3", "2/3", 0], ["Ge", "2e", 0, 0, 0.1657], ["Te", "6k", 0.3442, 0, 0.265]], "relaxed_in": "r²SCAN+rVV10", "starting_structure": "a guess, made by putting other elements into another crystal's structure, and relaxing or resizing it with learned potentials"}, "values": {"electron_mass_mₑ": 0.5, "electron_masses_by_direction_mₑ": {"in the ab plane": 0.36, "along c": 2.2}, "electron_density_of_states_mass_mₑ": 0.97, "effective_density_of_conduction_states_at_300_K_per_cm3": 2.4e+19, "conduction_bottom_at": "near k = (0.64, −0.32, 0.06)", "distance_to_the_next_conduction_band_eV": 0.67, "hole_mass_mₑ": 0.47, "hole_masses_by_direction_mₑ": {"in the ab plane": 0.34, "along c": 2.2}, "hole_density_of_states_mass_mₑ": 1.2, "effective_density_of_valence_states_at_300_K_per_cm3": 3.2e+19, "valence_top_at": "Γ", "distance_to_the_next_valence_band_eV": 0.0}, "ground_state": {"method": "r²SCAN+rVV10", "program": "dft", "energy_above_hull_meV_per_atom": 0, "magnetic_order": "none"}, "notes_on_the_results": {"notes": ["Two bands meet at the valence top, to within 5 meV."]}, "run_times": {"this_property": ["r²SCAN+rVV10 single point with band energies, 2 runs (10 atoms, 81 k-points): 16 s (bands at 1 k-point) and 27 s (bands at 33 k-points) on 4 vCPUs (Intel Xeon).", "r²SCAN+rVV10 single point with band energies, 5 runs (10 atoms, 81 k-points): from 11 s (bands at 188 k-points) to 34 s (bands at 320 k-points) on 16 vCPUs, summing to 91 s.", "BoltzTraP2, band interpolation and Boltzmann transport (10 atoms, 4 bands, 666 irreducible k-points): 17 s on 4 vCPUs (AMD EPYC).", "Together these used 28 vCPU-minutes."]}}